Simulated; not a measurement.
{"formula": "Sc3Rh7As4", "space_group": "C2/m", "property": "orbital make-up of the electronic states", "method": {"name": "r²SCAN, with Löwdin's projections of the states", "program": "our DFT code", "known_error": "In our tests on 61 crystals, our DFT code and VASP agreed within 0.05 eV on a centre and 1 point on a share nine times in ten, but another choice of orbitals often changes a share by 10 to 60% of itself, and typically moves a centre by 0.1 eV, or by 0.3 for an early metal's d and 0.7 for a metal's p."}, "notes": ["Our DFT code projects the states on free atoms' orbitals, made orthogonal by Löwdin's method, and our own script averages over energy, so counts and shares are approximate.", "A shell's centre is the mean energy of the middle 80% of its filled states, over all its element's atoms, and its marks are the means around their 10% and 90% points. Its count includes its share of the bonds, so a formally empty shell has one too.", "Energies are from the Fermi level, and states are counted down to −12 eV, or −17 for Sc 3d, As 4s and As 4p. A shell may have gaps between its marks, so its centre is a mean and needn't be a level. Weight in a distant band can pull a mark far out, and the centre too.", "Densities of states are of both spins, and are converged to about 5%, except beside narrow peaks and in dips. Those at the Fermi level are averaged over about 0.1 eV, so beside a steep edge they take in its tail.", "The rest of the states lies in shells that aren't named, such as most elements' outer s, or in no orbital, as between the atoms. Most metals' empty p shells aren't projected on, so their neighbours' counts and shares take in part of that weight.", "The d shell of Sc is wide enough to take in part of the neighbours' states, so its weight in the filled states and at the Fermi level can be too high."], "values": {"filled_shells": {"Sc 3d": {"electrons_per_atom": 1.8, "centre_eV": -2.54, "lower_mark_eV": -6.7, "upper_mark_eV": -0.4}, "Rh 4d": {"electrons_per_atom": 8.3, "centre_eV": -2.97, "lower_mark_eV": -5.4, "upper_mark_eV": -1.2}, "As 4s": {"electrons_per_atom": 1.5, "centre_eV": -12.65, "lower_mark_eV": -13.1, "upper_mark_eV": -8.2}, "As 4p": {"electrons_per_atom": 3.6, "centre_eV": -5.0, "lower_mark_eV": -6.6, "upper_mark_eV": -1.5}}, "states_at_the_fermi_level_per_eV_per_atom": 0.57, "mean_states_per_eV_per_atom_in_ranges_from_the_fermi_level": {"−1.5 to 0 eV": 0.63, "−0.3 to 0 eV": 0.47, "0 to 0.3 eV": 0.64, "0 to 1.5 eV": 0.54}, "shares_at_the_fermi_level_percent": {"Rh 4d": 56, "Sc 3d": 21, "As 4p": 16, "As 4s": 1, "the rest": 7}, "states_at_the_fermi_level_per_eV_per_atom_of_its_element": {"Sc 3d": 0.55, "Rh 4d": 0.63, "As 4s": 0.021, "As 4p": 0.32}}, "structure": {"cell": {"a": 14.811, "b": 3.95, "c": 9.095, "beta": 123.83}, "sites": [["Sc", "2a", 0, 0, 0], ["Sc", "4i", 0.3344, 0, 0.3417], ["Rh", "2c", 0, 0, 0.5], ["Rh", "4i", 0.1671, 0, 0.4294], ["Rh", "4i", 0.3024, 0, 0.96], ["Rh", "4i", 0.4896, 0, 0.712], ["As", "4i", 0.1086, 0, 0.8311], ["As", "4i", 0.3331, 0, 0.7323]], "relaxed_in": "r²SCAN", "starting_structure": "a guess, made by putting other elements into another crystal's structure, and relaxing or resizing it with learned potentials"}, "ground_state": {"method": "r²SCAN", "program": "our DFT code", "energy_above_hull_meV_per_atom": 1, "magnetic_order": "none"}, "notes_on_the_results": {"notes": ["Within 1.5 eV of the Fermi level the density of states, per eV and atom and averaged over about 0.1 eV, is highest (1.18) at the lower end of that range. Within 1.5 eV of the Fermi level it is lowest (0.38) at −0.35 eV."]}, "run_times": {"this_property": ["Our DFT code, r²SCAN single point with density of states (14 atoms, 10×10×10 k-mesh, 18×18×18 k-mesh for the density of states): 4.1 min on 16 vCPUs (AMD EPYC)."]}}